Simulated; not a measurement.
{"formula": "ZrMn2Ga5", "space_group": "I4/mmm", "property": "magnetocrystalline anisotropy and orbital moments", "method": {"name": "r²SCAN with spin–orbit coupling, in the projected form, by second variation, summed by tetrahedra", "program": "dft", "known_error": "On 20 ferromagnetic metals in our tests, given their measured structures and orders, it had the measured easy direction for 16 and the anisotropy constant within a factor of two for 10, but another order can reverse its sign. r²SCAN has no unique form for spins that can tilt. On 60 random magnets with small cells, in the DFT code but with smearing, older PAW data and coarser k-meshes, the spin–orbit part in its multicollinear form, which we trust less, differed from the projected form's by a median of 21%, and had the other sign for 6. In the projected form, second variation came within 10% of self-consistent runs for 56 of the 58 of those that had both."}, "notes": ["The anisotropy is for 0 K, and includes the dipolar energy. We haven't tested the orbital moments against measurements.", "An element's sites are numbered as they come in the structure.", "The remaining notes are on the crystal's structure and ground state.", "r²SCAN can give a metal moments that are too large, or that the real one lacks, and can choose the wrong order."], "caution": "Some of these results are doubtful; see the notes after them.", "structure": {"cell": {"a": 3.962, "c": 15.765}, "sites": [["Zr", "2a", 0, 0, 0], ["Mn", "4e", 0, 0, 0.2419], ["Ga", "2b", 0, 0, 0.5], ["Ga", "8g", 0, 0.5, 0.1375]], "relaxed_in": "r²SCAN", "starting_structure": "a guess, made by putting other elements into a known structure and scaling its cell"}, "values": {"anisotropy_constant_MJ_per_m3": -0.36, "anisotropy_energy_meV_per_magnetic_atom": -0.14, "easy_plane_at_right_angles_to": "c", "direction_is_clear_of_the_k_point_error": true, "field_that_turns_it_out_of_the_plane_T": 1.5, "spin_magnetisation_T": 0.58, "orbital_moments_μB": {"spins along c": {"Zr": -0.005, "Mn": 0.015}, "spins along a": {"Zr": -0.005, "Mn": 0.014}}}, "ground_state": {"method": "r²SCAN", "program": "dft", "energy_above_hull_meV_per_atom": 5, "magnetic_order": "ferromagnetic"}, "notes_on_the_results": {"notes": ["Spin–orbit coupling is added to the collinear state by second variation. In r²SCAN the spin moments within atomic spheres are Zr −0.06, Mn 3.28, Ga2 −0.07 μB.", "The spins lie in the plane at right angles to c. Along c they cost 0.137 meV per magnetic atom more, so K = −0.356 MJ/m³, to within about 0.006 from the k-points and how they are summed.", "In meV per magnetic atom, the energy along a less that along c is made of −0.014 from spin–orbit coupling in second variation with smearing, −0.005 from removing the smearing and −0.118 from the dipolar fields between the atoms (without a sample's shape). Half the change in each element's spin–orbit energy is Zr −0.045, Mn +0.062, Ga −0.032. That splits what two elements cause together equally between them, and would add up to the first part if second order were exact.", "Orbital moments are means over a site's atoms, projected on orthogonalised (Löwdin) atomic orbitals, in second variation, and positive where parallel to the atom's spin.", "As a magnet it has no easy axis, and so no magnetic hardness.", "The elements' parts nearly cancel, so second variation may be far off a self-consistent result.", "The dipolar part is summed over the spin density of the run without spin–orbit coupling. It leaves out each atom's field on itself, taking an atom to be all the points that lie nearest to it. With touching spheres as the atoms, it would be −0.116 meV per magnetic atom, in place of −0.118.", "In its projected form, r²SCAN sees the spin density only along the direction that is being tested, so a tilt of the spins away from that direction has no exchange field.", "The finest k-mesh has 4,096 points. The directions' energies are summed on it by tetrahedra, which have no smearing but converge more slowly with the k-mesh. The density, the spin and orbital moments and the elements' shares have a Gaussian smearing of 0.1 eV. The PAW data and the cutoff, of 528 eV, are the defaults of the DFT code."]}, "run_times": {"this_property": ["r²SCAN single point (8 atoms, 512 k-points, spin-polarised): 39 s on 4 vCPUs (Intel Xeon).", "NumPy and SciPy, dipolar sum over the spin density: 7 s on 4 vCPUs (Intel Xeon).", "r²SCAN single point with force-theorem magnetic anisotropy, continued from the converged state, 2 runs (8 atoms, 512 k-points, spin-polarised): 2.3 min and 6.3 min (4,096-point k-mesh for the non-self-consistent bands) on 4 vCPUs (Intel Xeon).", "Together these used 37 vCPU-minutes."]}}